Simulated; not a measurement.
{"property": "how strain changes a point defect's energies", "host": "diamond", "formula": "C", "defect": "F on a site of C", "symbol": "F_C", "method": "Plane-wave PAW DFT, in a supercell of 256 sites with one k-point away from Γ, Gaussian smearing of 0.01 eV and no symmetry, at 0 K and without vibrations, dispersion or spin–orbit coupling. Each charge starts from its own lowest site, structure and spin, which a search of many sites, rebonded shapes and random moves had found in r²SCAN and HSE06, without strain. HSE06 relaxed the atoms to 0.005 eV/Å without strain, and to 0.01 at each strain of the series. DD-r²SCAN and r²SCAN each moved the atoms again, without strain. Each method has its own lattice and elastic constants, and its cutoff's middle is 510 eV in HSE06, 570 eV in DD-r²SCAN and 570 eV in r²SCAN. DD-r²SCAN is a dielectric-dependent global hybrid on r²SCAN, whose 17.3% of exact exchange is the inverse of r²SCAN's optical permittivity. G₀W₀ gives only the slope of the host's gap, on r²SCAN's orbitals and lattice and among 6×6×6 k-points. Each relaxed cell was searched for lower electronic states, with an open shell's net spin held. A strained one starts from the unstrained structure and magnetic order, so another form may come lower under strain. Dipoles come from the stress less the perfect supercell's, averaged over the defect's own symmetry. Charged formation energies have Kumagai and Oba's correction, with r²SCAN's static permittivity and its slope in the strain. Their dipoles take the band edge's own slope, in place of the program's estimated offset.", "known_error": "Against measurements, and as a share of their mean size, HSE06 missed the volumes of 12 dopants in Si, Ge, GaAs and diamond by 20% on average, the pressure shifts of 16 levels in Si, Ge, GaAs and InP by 19%, and the traceless dipoles of 6 defects in Si and diamond by 26%, with every clear sign right. Most of those levels' shifts are largely the band's own. No other host was checked, and so no oxide or nitride.", "definitions": "Strain and stress are positive in tension. The conventional cell's a lies along x and its b in the plane of x and y, and tensors are listed as xx, yy, zz, yz, xz and xy. The elastic dipole is minus the formation energy's slope in the strain, with the atoms' chemical potentials fixed. The relaxation volume is that energy's slope in the pressure, where 1 Å³ is 6.24 meV/GPa. It's the crystal's change of volume at a fixed number of sites. An atom's listed neighbours are only its nearest, and may leave out bonds that are over about a tenth longer. A charged defect's values depend on where its electrons go, and have the Fermi level tied to the valence band's top unless they name the conduction band. Where a strain splits either edge, dipoles and slopes take its mean, while the series takes the highest valence state and the lowest conduction one. Under biaxial strain the crystal is a film on the named plane with a free face, and under uniaxial stress a bar along the named direction with free sides, both by linear elasticity. Planes or directions that are alike in HSE06 are listed apart where another method tells them apart. They may be alike only by chance. Otherwise that method's state has less symmetry, or a slight distortion was averaged away in HSE06, and then which of them is singled out is arbitrary. Slopes are for the printed orientation under each equivalent plane or direction. The series takes at each sign the one that lowers the energy most, as if the defect could turn. Each charge is oriented and turned by itself, so the difference of two charges' printed slopes needn't be a level's.", "notes": ["By the search it can also take the charge -2 and +2, at which it wasn't strained."], "host_crystal": {"space_group": "Fd-3m", "a_b_c_Å": {"HSE06": [3.546, 3.546, 3.546], "DD-r²SCAN": [3.546, 3.546, 3.546], "r²SCAN": [3.56, 3.56, 3.56]}, "volume_per_atom_Å3": {"HSE06": 5.57, "DD-r²SCAN": 5.57, "r²SCAN": 5.64}, "bulk_modulus_GPa": {"HSE06": 470, "DD-r²SCAN": 471, "r²SCAN": 451}, "elastic_constants_in_HSE06_GPa": {"C11": 1138, "C12": 137, "C44": 609}, "band_gap_eV": {"HSE06": 5.33, "DD-r²SCAN": 5.62, "r²SCAN": 4.36}, "gap_under_pressure_meV_per_GPa": {"HSE06": 5.3, "DD-r²SCAN": 5.5, "r²SCAN": 5.2, "G₀W₀": 6.2}, "dipole_to_add_per_unit_charge_for_the_conduction_band_in_HSE06_eV": [2.5, 2.5, 2.5, 0.0, 0.0, 0.0]}, "states": [{"charge": 1, "net_spin_μB": 0, "structure_in_HSE06": {"point_group_within_0.04_Å": "m", "in_words": "One F has 1 C at 1.40 Å, and lies 0.36 Å from a site of C, which in the perfect crystal has 4 neighbours at a mean 1.53 Å. The largest moments, in μB, are 0.42 on C and -0.42 on C.", "nearest_atoms_Å": ["F 0.00 0.00 0.00", "C -0.85 -0.85 0.73", "C 1.20 -0.89 -1.35", "C -0.89 1.20 -1.35"]}, "Bader_charges_and_volumes_in_HSE06": "F -0.63 e and 7.1 Å³", "elastic_dipole_eV": {"HSE06": [16.5, 16.5, 21.3, -1.6, -1.6, -0.9], "DD-r²SCAN": [16.1, 16.1, 22.4, -1.3, -1.3, -1.6], "r²SCAN": [16.8, 18.5, 18.5, -1.9, -0.7, 0.7]}, "relaxation_volume_Å3": {"HSE06": 6.2, "DD-r²SCAN": 6.2, "r²SCAN": 6.4}, "relaxation_volume_with_the_Fermi_level_at_the_conduction_band_Å3": {"HSE06": 7.0, "DD-r²SCAN": 7.1, "r²SCAN": 7.2}, "slopes_of_the_formation_energy": {"meV_per_%_of_biaxial_strain": {"(0 0 1)": {"HSE06": -279, "DD-r²SCAN": -273, "r²SCAN": -313}, "(0 1 0), (1 0 0)": {"HSE06": -338, "DD-r²SCAN": -349, "r²SCAN": -324}}, "meV_per_%_of_strain_under_uniaxial_stress": {"[1 1 0]": {"HSE06": -129, "DD-r²SCAN": -119, "r²SCAN": -162}, "[1 -1 0]": {"HSE06": -147, "DD-r²SCAN": -152, "r²SCAN": -147}, "[1 0 -1]": {"HSE06": -183, "DD-r²SCAN": -187, "r²SCAN": -162}, "[0 1 1], [1 0 1]": {"HSE06": -152, "DD-r²SCAN": -159, "r²SCAN": -147}, "[0 1 -1]": {"HSE06": -183, "DD-r²SCAN": -187, "r²SCAN": -184}}}}, {"charge": 0, "net_spin_μB": 1, "structure_in_HSE06": {"point_group_within_0.04_Å": "3m", "in_words": "One F has 1 C at 1.33 Å, and lies 0.43 Å from a site of C, which in the perfect crystal has 4 neighbours at a mean 1.53 Å. The largest moments, in μB, are 0.52 on C, 0.52 on C and -0.49 on C.", "nearest_atoms_Å": ["F 0.00 0.00 0.00", "C -0.77 -0.77 0.76", "C 1.30 1.30 0.77", "C 1.30 -0.79 -1.31", "C -0.79 1.30 -1.31"]}, "Bader_charges_and_volumes_in_HSE06": "F -0.69 e and 7.0 Å³", "elastic_dipole_eV": {"HSE06": [20.3, 20.3, 20.3, -2.9, -2.9, 2.9], "DD-r²SCAN": [20.5, 20.5, 20.5, -3.0, -3.0, 3.0], "r²SCAN": [19.8, 19.8, 19.8, -2.8, -2.8, 2.8]}, "relaxation_volume_Å3": {"HSE06": 6.9, "DD-r²SCAN": 7.0, "r²SCAN": 7.0}, "slopes_of_the_formation_energy": {"meV_per_%_of_biaxial_strain": {"(0 0 1), (0 1 0), (1 0 0)": {"HSE06": -358, "DD-r²SCAN": -365, "r²SCAN": -353}}, "meV_per_%_of_strain_under_uniaxial_stress": {"[1 1 0], [1 0 -1], [0 1 -1]": {"HSE06": -206, "DD-r²SCAN": -211, "r²SCAN": -203}, "[1 -1 0], [0 1 1], [1 0 1]": {"HSE06": -148, "DD-r²SCAN": -150, "r²SCAN": -145}}}}, {"charge": -1, "net_spin_μB": 2, "structure_in_HSE06": {"point_group_within_0.04_Å": "3m", "in_words": "One F has 1 C at 1.31 Å, and lies 0.49 Å from a site of C, which in the perfect crystal has 4 neighbours at a mean 1.53 Å. The largest moments, in μB, are 0.39 on C, 0.39 on C, 0.39 on C and 0.15 on F.", "nearest_atoms_Å": ["F 0.00 0.00 0.00", "C 0.76 0.76 0.76", "C 0.72 -1.33 -1.33", "C -1.33 0.72 -1.33", "C -1.33 -1.33 0.72"]}, "Bader_charges_and_volumes_in_HSE06": "F -0.70 e and 6.9 Å³", "elastic_dipole_eV": {"HSE06": [21.1, 21.1, 21.1, 5.2, 5.2, 5.2], "DD-r²SCAN": [21.2, 21.2, 21.2, 5.4, 5.4, 5.4], "r²SCAN": [20.6, 20.6, 20.6, 4.8, 4.8, 4.8]}, "relaxation_volume_Å3": {"HSE06": 7.2, "DD-r²SCAN": 7.2, "r²SCAN": 7.3}, "relaxation_volume_with_the_Fermi_level_at_the_conduction_band_Å3": {"HSE06": 6.3, "DD-r²SCAN": 6.4, "r²SCAN": 6.5}, "slopes_of_the_formation_energy": {"meV_per_%_of_biaxial_strain": {"(0 0 1), (0 1 0), (1 0 0)": {"HSE06": -372, "DD-r²SCAN": -378, "r²SCAN": -368}}, "meV_per_%_of_strain_under_uniaxial_stress": {"[1 1 0], [0 1 1], [1 0 1]": {"HSE06": -237, "DD-r²SCAN": -242, "r²SCAN": -230}, "[1 -1 0], [1 0 -1], [0 1 -1]": {"HSE06": -131, "DD-r²SCAN": -132, "r²SCAN": -133}}}}], "levels": [{"transition": "(+1/0)", "above_the_valence_band_eV": {"HSE06": 1.25, "DD-r²SCAN": 1.19, "r²SCAN": 0.83}, "growth_of_its_distance_from_the_valence_band_meV_per_GPa": {"HSE06": 5, "DD-r²SCAN": 5, "r²SCAN": 4}, "growth_of_its_distance_from_the_conduction_band_meV_per_GPa": {"HSE06": 1, "DD-r²SCAN": 1, "r²SCAN": 1}}, {"transition": "(0/-1)", "above_the_valence_band_eV": {"HSE06": 3.51, "DD-r²SCAN": 3.8, "r²SCAN": 2.97}, "growth_of_its_distance_from_the_valence_band_meV_per_GPa": {"HSE06": 2, "DD-r²SCAN": 2, "r²SCAN": 2}, "growth_of_its_distance_from_the_conduction_band_meV_per_GPa": {"HSE06": 4, "DD-r²SCAN": 4, "r²SCAN": 3}}], "agreement_of_the_methods": "Each of the defect's volumes and slopes has 3 methods. Of the 19 that aren't close to zero, they agree on every sign, and their range is a median 3% of the largest size. They agree on the order of the charges' volumes.", "series_in_HSE06": {"hydrostatic_pressure": {"volume_change_%": [-1.5, 0.0, 1.5], "pressure_GPa": [7.27, 0.0, -6.85], "band_gap_eV": [5.366, 5.328, 5.291], "charge_+1": {"change_in_formation_energy_meV": [274, 0, -272], "the_same_at_the_conduction_band_meV": [311, 0, -309], "mean_distance_from_F_to_its_1_nearest_C_Å": [1.406, 1.404, 1.403]}, "charge_0": {"change_in_formation_energy_meV": [306, 0, -304], "mean_distance_from_F_to_its_1_nearest_C_Å": [1.333, 1.335, 1.337]}, "charge_-1": {"change_in_formation_energy_meV": [318, 0, -315], "mean_distance_from_F_to_its_1_nearest_C_Å": [1.309, 1.312, 1.314]}, "(+1/0)_above_the_valence_band_eV": [1.287, 1.254, 1.222], "(0/-1)_above_the_valence_band_eV": [3.517, 3.505, 3.494]}, "biaxial_strain_on_(0 0 1)_unless_another_is_named": {"strain_%": [-2.0, -1.0, 0.0, 1.0, 2.0], "stress_GPa": [-26.73, -12.88, 0.0, 11.97, 23.08], "volume_change_per_unit_strain": 1.76, "band_gap_eV": [5.069, 5.2, 5.328, 4.952, 4.591], "rise_of_the_valence_top_beyond_its_mean_slope_meV": [146, 69, 0, 130, 254], "what_spin–orbit_coupling_would_add_to_that_rise_meV": [0, 0, 0, -5, -5], "charge_+1": {"plane": ["(0 0 1)", "(0 0 1)", null, "(0 1 0)", "(0 1 0)"], "change_in_formation_energy_meV": [600, 329, 0, -219, -460], "the_same_at_the_conduction_band_meV": [341, 201, 0, -595, -1197], "mean_distance_from_F_to_its_1_nearest_C_Å": [1.521, 1.425, 1.404, 1.406, 1.407]}, "charge_0": {"change_in_formation_energy_meV": [699, 358, 0, -373, -761], "mean_distance_from_F_to_its_1_nearest_C_Å": [1.331, 1.333, 1.335, 1.337, 1.338]}, "charge_-1": {"change_in_formation_energy_meV": [547, 290, 0, -512, -1037], "mean_distance_from_F_to_its_1_nearest_C_Å": [1.305, 1.309, 1.312, 1.314, 1.317]}, "(+1/0)_above_the_valence_band_eV": [1.254, 1.1, 0.954], "(0/-1)_above_the_valence_band_eV": [3.505, 3.367, 3.229]}, "uniaxial_stress_along_[1 1 0]_unless_another_is_named": {"strain_%": [-1.0, 0.0, 1.0], "stress_GPa": [-12.67, 0.0, 11.93], "volume_change_per_unit_strain": 0.87, "band_gap_eV": [5.247, 5.328, 5.13], "rise_of_the_valence_top_beyond_its_mean_slope_meV": [52, 0, 63], "what_spin–orbit_coupling_would_add_to_that_rise_meV": [-4, 0, -4], "charge_+1": {"direction": ["[1 1 0]", null, "[1 0 -1]"], "change_in_formation_energy_meV": [167, 0, -127], "the_same_at_the_conduction_band_meV": [86, 0, -325], "mean_distance_from_F_to_its_1_nearest_C_Å": [1.431, 1.404, 1.401]}, "charge_0": {"direction": ["[1 -1 0]", null, "[1 1 0]"], "change_in_formation_energy_meV": [148, 0, -210], "mean_distance_from_F_to_its_1_nearest_C_Å": [1.334, 1.335, 1.335]}, "charge_-1": {"direction": ["[1 -1 0]", null, "[1 1 0]"], "change_in_formation_energy_meV": [68, 0, -304], "mean_distance_from_F_to_its_1_nearest_C_Å": [1.309, 1.312, 1.312]}, "(+1/0)_above_the_valence_band_eV": [1.254, 1.17], "(0/-1)_above_the_valence_band_eV": [3.505, 3.412]}}, "run_times": ["HSE06 relaxation and search for lower states of the perfect supercell, in the DFT code (256 atoms): 982 s on 8 vCPUs (AMD EPYC).", "HSE06 relaxation and search for lower states, in the DFT code, 3 runs (256 atoms): 26 to 45 s each on one H200.", "HSE06 relaxations and searches for lower states under strain of the perfect supercell, in the DFT code, 4 runs (256 atoms): 34 to 77 s each on one H200.", "HSE06 relaxations and searches for lower states under strain of the perfect supercell, in the DFT code, 2 runs (256 atoms): 44 to 67 s each on one H100.", "HSE06 relaxations and searches for lower states under strain, in the DFT code, 3 runs (256 atoms): 138 to 204 s each on one H200.", "DD-r²SCAN relaxation and search for lower states of the perfect supercell, in the DFT code (256 atoms): 31 s on one H200.", "DD-r²SCAN relaxation and search for lower states, in the DFT code, 3 runs (256 atoms): 44 to 47 s each on one H200.", "r²SCAN relaxation and search for lower states of the perfect supercell, in the DFT code (256 atoms): 198 s on 8 vCPUs (AMD EPYC).", "r²SCAN relaxation and search for lower states, in the DFT code, 3 runs (256 atoms): 297 to 1,022 s each on 8 vCPUs (AMD EPYC, Intel Xeon)."]}